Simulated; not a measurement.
{"formula": "CaIn6Te10", "space_group": "C2", "property": "effective masses", "method": {"name": "r²SCAN+rVV10 without spin–orbit coupling or phonons, as the bare bands' conductivity masses, averaged over each edge's carriers at 300 K", "program": "The DFT code and BoltzTraP2 26.3.1", "known_error": "In our tests against HSE06 with spin–orbit coupling, r²SCAN's mean masses were 8% off for the electrons of 12 semiconductors and 13% off for the holes of nine, which were mostly too light."}, "notes": ["A carrier's mass is the harmonic mean over directions.", "The distance to the next band is the least at one k-point, among the states within 0.1 eV of the edge.", "Spin–orbit coupling on its heavy atoms can change the masses markedly.", "Coordinates of k are in the reciprocal axes of the conventional cell.", "The remaining notes are on the crystal's structure and ground state.", "The gap in r²SCAN+rVV10 is typically 20 to 30% too narrow, by our tests.", "With spin–orbit coupling a gap in r²SCAN+rVV10 is usually too narrow, so it needn't be nearer the real one than the gap without."], "caution": "Some of these results are doubtful; see the notes after them.", "structure": {"cell": {"a": 15.385, "b": 15.035, "c": 10.649, "beta": 90.52}, "sites": [["Ca", "4c", 0.1274, 0.0024, 0.2543], ["In", "4c", 0.0377, 0.6623, 0.3291], ["In", "4c", 0.0462, 0.174, 0.8278], ["In", "4c", 0.1439, 0.8604, 0.5736], ["In", "4c", 0.2075, 0.2394, 0.1279], ["In", "4c", 0.216, 0.5243, 0.1569], ["In", "4c", 0.2451, 0.2939, 0.749], ["Te", "2a", 0, 0.0404, 0], ["Te", "2b", 0, 0.9658, 0.5], ["Te", "4c", 0.0541, 0.4897, 0.2508], ["Te", "4c", 0.085, 0.7969, 0.1605], ["Te", "4c", 0.0953, 0.2075, 0.3289], ["Te", "4c", 0.1166, 0.3302, 0.9341], ["Te", "4c", 0.1312, 0.6752, 0.5651], ["Te", "4c", 0.1675, 0.8762, 0.8355], ["Te", "4c", 0.1842, 0.1257, 0.6674], ["Te", "4c", 0.2093, 0.5769, 0.905], ["Te", "4c", 0.2192, 0.4252, 0.5689]], "relaxed_in": "r²SCAN+rVV10", "starting_structure": "a guess, made by putting other elements into another crystal's structure, and relaxing or resizing it with learned potentials"}, "values": {"electron_mass_mₑ": 0.6, "electron_masses_by_direction_mₑ": {"along b": 0.44, "at 11° from [101]": 0.58, "at 23° from c": 0.99}, "electron_density_of_states_mass_mₑ": 1.1, "effective_density_of_conduction_states_at_300_K_per_cm3": 3e+19, "conduction_bottom_at": "Γ", "distance_to_the_next_conduction_band_eV": 0.11, "hole_mass_mₑ": 0.96, "hole_masses_by_direction_mₑ": {"at 22° from [101]": 0.42, "along [10−1]": 2.4, "along b": 2.8}, "hole_density_of_states_mass_mₑ": 1.1, "effective_density_of_valence_states_at_300_K_per_cm3": 3e+19, "valence_top_at": "Γ", "distance_to_the_next_valence_band_eV": 0.13}, "ground_state": {"method": "r²SCAN+rVV10", "program": "dft", "energy_above_hull_meV_per_atom": 6, "magnetic_order": "none"}, "notes_on_the_results": {"notes": ["With spin–orbit coupling the conduction bottom is at a point near k = (0.04, 0.54, 0.27), so the electrons' masses may differ from these.", "The remaining notes are on the crystal's structure and ground state.", "The ground state's band edges weren't searched for again with spin–orbit coupling, so its gap with that may be too wide."]}, "run_times": {"this_property": ["r²SCAN+rVV10 single point with band energies, 6 runs (34 atoms, 12 k-points): from 72 s (bands at 17 k-points) to 18 min (bands at 320 k-points) on 16 vCPUs (Intel Xeon), summing to 63 min.", "BoltzTraP2, band interpolation and Boltzmann transport (34 atoms, 8 bands, 646 irreducible k-points): 10 s on 4 vCPUs (AMD EPYC).", "Together these used 17 vCPU-hours."]}}